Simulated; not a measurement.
{"series": "Adsorption of CCTBA on rutile TiO₂(110)", "what_changes": "how the surface is ended", "about": "These values are gathered from the members' own records, and the series may have further members that aren't given here. A pair of members is compared in the methods that have both. The methods disagree on it if two put it in opposite orders, each by more than any stated margin, and it's otherwise too close to tell if one is within that margin. Signs are counted likewise. A percentage is null where the mean size is within the margin. Agreement between methods doesn't show that they're right.", "quantities": [{"quantity": "adsorption energy, in eV", "methods_and_checks": ["Plane-wave PAW DFT, with one adsorbate in a periodic slab's cell. A learned potential proposed the poses, r²SCAN+rVV10 relaxed the best, and the other functionals took its lowest structure, which they relaxed again on metals and left as it was elsewhere, so another form may be lower in them. Each value is for the lowest structure found in which the adsorbate stays whole, counted from the clean slab and the free adsorbate, and is negative for binding. A member that reacted in every start, or in effect in its lowest structure, is missing. Reactions weren't searched for and no barrier was calculated, so a member with no remark on a lower product may be only metastable too. Members can also differ in their cell, as each one's coverage shows, and unlike surfaces in their slab's thickness and in how fully they're ended."], "members": [{"member": "bare rutile TiO₂(110)", "note": "0.7 per nm²; O bonded to the surface's Ti at 2.34 Å; its class is unchecked against measurements", "r²SCAN+rVV10": -1.3, "rev-vdW-DF2": -1.0, "RPBE-D3": -0.87, "HSE06-D3": -1.41, "ωB97M-V": -1.36}, {"member": "chlorinated rutile TiO₂(110), with 2.6 terminal Cl and 2.6 bridging Cl per nm²", "note": "0.4 per nm²; O bonded to the surface's Ti at 2.29 Å; its class is unchecked against measurements", "r²SCAN+rVV10": -1.42, "rev-vdW-DF2": -1.05, "RPBE-D3": -0.78, "HSE06-D3": -1.47, "ωB97M-V": -1.54}, {"member": "fluorinated rutile TiO₂(110), with 5.2 terminal F and 5.2 bridging F per nm²", "note": "0.7 per nm²; no bond to the surface; counted from a metastable form of the clean slab; its class is unchecked against measurements; its own record has a doubt", "r²SCAN+rVV10": -1.0, "rev-vdW-DF2": -0.81, "RPBE-D3": -0.95, "HSE06-D3": -0.98}], "agreement": {"margin": 0.05, "all methods": {"on_each_member's_sign": {"agree": 3, "disagree": 0}, "on_each_pair's_order": {"agree": 0, "disagree": 3}}, "rev-vdW-DF2 against r²SCAN+rVV10": {"on_each_member's_sign": {"agree": 3, "disagree": 0}, "on_each_pair's_order": {"agree": 2, "disagree": 0, "too_close_to_tell": 1}, "mean_difference": 0.287, "mean_absolute_difference_as_percent_of_the_mean_size": 23.1, "mean_absolute_difference_in_changes_between_members_as_percent_of_their_mean_size": 42.9}, "RPBE-D3 against r²SCAN+rVV10": {"on_each_member's_sign": {"agree": 3, "disagree": 0}, "on_each_pair's_order": {"agree": 0, "disagree": 3}, "mean_difference": 0.373, "mean_absolute_difference_as_percent_of_the_mean_size": 30.1, "mean_absolute_difference_in_changes_between_members_as_percent_of_their_mean_size": 140.5}, "HSE06-D3 against r²SCAN+rVV10": {"on_each_member's_sign": {"agree": 3, "disagree": 0}, "on_each_pair's_order": {"agree": 3, "disagree": 0}, "mean_difference": -0.0467, "mean_absolute_difference_as_percent_of_the_mean_size": 4.8, "mean_absolute_difference_in_changes_between_members_as_percent_of_their_mean_size": 31.0}, "ωB97M-V against r²SCAN+rVV10": {"on_each_member's_sign": {"agree": 2, "disagree": 0}, "on_each_pair's_order": {"agree": 1, "disagree": 0}, "mean_difference": -0.09, "mean_absolute_difference_as_percent_of_the_mean_size": 6.6, "mean_absolute_difference_in_changes_between_members_as_percent_of_their_mean_size": 50.0}}}]}